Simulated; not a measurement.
{"reaction": "Ta(OH)I4 + H2O → Ta(OH)2I3 + HI", "what": "Protolysis in the gas: the OH of H2O takes the place of I on Ta, and that leaves with its H.", "about": "One reaction of two uncharged molecules in the gas. The first is a precursor for atomic layer or chemical vapour deposition, a fragment of one or the product of its earlier exchanges, and the other a co-reactant, etchant, by-product or radical that it may meet. Such reactions run where doses overlap, and are only analogues of those on a surface. The reaction was listed by rule, so the same pair may react faster in another way, and its molecules may never have been made. Each is taken as a monomer, though some, such as BH3 and many of Al's, dimerise. Formulas show which atoms are joined, and no multiple bonds.", "method": {"program": "PySCF 2.15.1, in Gaussian basis sets with density fitting. Elements beyond Kr have scalar-relativistic core potentials, and lighter ones no relativity.", "search": "The learned potential OrbMol-v2 searched each molecule's shapes, conformers and spins. It sought the path from random guesses with the bonds half made, and by drawing the free molecules together, and followed each saddle down on both sides. Isomers of one complex are taken to interconvert freely.", "structures": "The lowest few forms of each molecule and the lowest path's saddles were relaxed in ωB97X-D3(BJ), in def2-TZVP with def2-SVP on C and H. So were that path's intermediates, and the reactants' complex and the deepest one where the potential binds them by over 34 kJ/mol, in one whole spin. That functional also gave the harmonic vibrations (by finite differences), the dipoles, the Mayer bond orders and the Hirshfeld charges, whose free atoms are spherical, spin-restricted Hartree–Fock ones.", "energies": "Single points on those structures in def2-TZVPD, with no counterpoise correction. ωB97M-V is the main method, and each molecule has the spin that is lowest in it. Open shells are unrestricted, and so is a singlet saddle, pair's complex or molecule with a partly filled d shell, where ωB97X-D3(BJ) finds that lower. Those states were tested for stability only in that functional, from which the others start. The d⁰ molecules of Cr, Ru and Os were tested too, unless a doubt says otherwise, but are taken as open shells only where all four functionals prefer that by 8 kJ/mol or more, since exact exchange favours it. Other singlet molecules are restricted and untested. r²SCAN has no exact exchange, and usually puts barriers too low. Spin–orbit coupling is left out, but for the levels of free O, OH and halogen atoms, which are from separate first-order PBE0 runs in our DFT code.", "CCSD(T)": "On restricted Hartree–Fock orbitals with a frozen core, in def2-TZVPP, plus MP2's change on going to def2-QZVPP. It isn't extrapolated to a complete basis. Transition metals' outer s and p shells, and the d shells of Ga to Br and In to I, are correlated in these valence bases with no counterpoise correction, which overbinds their saddles and complexes (by up to 26 kJ/mol, or 39%, in a few tests in MP2).", "thermal_terms": "Ideal gases at 1 bar, of rigid rotors with unscaled harmonic vibrations, each in one conformer. The entropy of modes under about 100 cm⁻¹ is damped by Grimme's formula. All the methods share these terms.", "rates": "Transition-state theory from the free reactants over each saddle, with Eckart's tunnelling. That is in series with their meeting, as hard spheres 5 Å across, and with the products' parting, by detailed balance with such a meeting (or for a single product, with its falling apart at kT/h). They're forward rates, in the limit of high pressure, with any complex in a steady state. An error of 10 kJ/mol changes one eightfold at 300 °C. The shared entropies' error can be tenfold too, and isn't in the spread."}, "known_errors": ["Against measurements on small molecules, ωB97M-V missed three of our five marks. Its reaction enthalpies are off by 7 kJ/mol on average (8%) in 27 cases with no transition metal, which passed, and by 20 (24%) in 14 with one, which missed. Its 16 rates of abstraction are off threefold on average, which passed. Its 12 other rates are off twentyfold, and their changes between like cases by 106%, which missed. The worst are its only two of transition metals: Ti(NMe2)4 with NH3 is ten million times too slow, for no known reason, and Fe(CO)4 with H2, which changes spin, 20,000 times too fast. Its 20 activation energies are off by 7 kJ/mol (42%), which missed. In that order CCSD(T), which lacks that Ti case, is off by 6%, 16%, elevenfold, eightfold and 21%. Four more cases have no calculated rate. Nearly all the rates are of silanes and germanes, and none is of Mo, W, Ru, Rh or Ir, nor of an exchange between centres, a silylation, an addition to an oxo or a transfer of O.", "In 47 random cases with a rate, most of them small, a separate search from other random starts gave one over ten times higher in 1 (2%), by 300,000 times, and over ten times lower in 2.", "DFT refines only the potential's lowest saddle for a stage, unless that fails. "], "molecules": {"Ta(OH)I4": {"spin": "singlet", "reacting_bonds": ["Ta–I 2.66 Å, order 1.11"], "charges_e": ["Ta +0.45"], "dipole_D": 2.56, "symmetry_number": 1}, "H2O": {"spin": "singlet", "reacting_bonds": ["H–O 0.96 Å, order 1.00"], "dipole_D": 2.05, "symmetry_number": 2}, "Ta(OH)2I3": {"spin": "singlet", "reacting_bonds": ["Ta–O 1.88 Å, order 1.25"], "charges_e": ["Ta +0.54"], "dipole_D": 0.47, "symmetry_number": 2}, "HI": {"spin": "singlet", "reacting_bonds": ["H–I 1.61 Å, order 0.99"], "dipole_D": 0.51, "symmetry_number": 1}}, "reaction_enthalpy_at_298_K_kJ_mol": {"ωB97M-V": -36.5, "PW6B95-D3(BJ)": -19.0, "PBE0-D3(BJ)": -19.0, "r²SCAN-D4": -35.0, "CCSD(T)": -20.9, "range": "17.5 kJ/mol, 67% of their mean size", "signs": "agree"}, "of_which_zero_point_kJ_mol": -6.9, "reaction_entropy_at_298_K_J_mol_K": -8.1, "ωB97M-V_reaction_free_energy_at_1_bar_kJ_mol": {"100 °C": -34.0, "200 °C": -34.2, "300 °C": -34.5, "400 °C": -35.1}, "paths": [{"whole_spin": "singlet", "tries": 328, "path": "The lowest found. A lower one may exist.", "stages": [{"saddle_between": "the reactants' complex and the products' complex, by descents in DFT", "imaginary_mode_cm-1": "672i", "enthalpy_over_the_free_reactants_at_298_K_kJ_mol": {"ωB97M-V": 0.7, "PW6B95-D3(BJ)": 6.0, "PBE0-D3(BJ)": 2.1, "r²SCAN-D4": -8.6, "CCSD(T)": 5.3, "range": "14.6 kJ/mol, of values near zero", "signs": "differ"}, "of_which_zero_point_kJ_mol": -6.6, "entropy_at_298_K_J_mol_K": -158.5, "parting": ["Ta–I 3.10 Å, order 0.47", "H–O 1.50 Å, order 0.19"], "forming": ["Ta–O 2.01 Å, order 0.88", "H–I 1.73 Å, order 0.72"], "charge_on_the_first_reactants_atoms_e": 0.03, "structure_Å": "Ta 0.00 0.00 0.00; I -2.07 -0.67 1.64; I -2.17 1.65 -1.47; I 1.71 -1.67 1.03; I 1.51 0.82 -2.02; O 0.26 1.50 1.06; H -0.17 2.21 1.54; O -0.97 -1.19 -1.30; H -1.79 -0.01 -1.74; H -1.59 -1.83 -0.95"}], "lowest_complexes_found": [{"what": "the reactants' complex", "enthalpy_over_the_free_reactants_at_298_K_kJ_mol": {"ωB97M-V": -77.5, "PW6B95-D3(BJ)": -69.9, "PBE0-D3(BJ)": -68.6, "r²SCAN-D4": -67.9, "range": "9.6 kJ/mol, 14% of their mean size", "signs": "agree"}, "entropy_at_298_K_J_mol_K": -141.2, "parting": ["Ta–I 2.69 Å, order 1.09", "H–O 0.97 Å, order 0.93"], "forming": ["Ta–O 2.30 Å, order 0.41", "H–I 2.90 Å, order 0.00"], "charge_on_the_first_reactants_atoms_e": -0.2}]}], "rates": {"°C": [100, 200, 300, 400], "log10_rate_constant_cm3_per_molecule_and_s": {"ωB97M-V": [-14.7, -14.5, -14.4, -14.3], "PW6B95-D3(BJ)": [-15.4, -15.1, -14.9, -14.7], "PBE0-D3(BJ)": [-14.9, -14.7, -14.5, -14.4], "r²SCAN-D4": [-13.5, -13.6, -13.6, -13.6], "CCSD(T)": [-15.3, -15.0, -14.8, -14.6], "range": [1.9, 1.5, 1.3, 1.1]}, "ωB97M-V_log10_chance_per_collision": [-5.4, -5.3, -5.2, -5.1], "ωB97M-V_limited_at_300_°C_by": "a saddle", "ωB97M-V_tunnelling_factor_at_the_highest_saddle": [1.3, 1.2, 1.1, 1.1]}, "run_times": ["search over shapes, conformers and spins, with the learned potential OrbMol-v2, 4 runs (2 to 8 atoms): 7 to 30 s each on 4 vCPUs (AMD EPYC, Intel Xeon).", "ωB97X-D3(BJ) relaxations and vibrations, and single points in four functionals, in PySCF, 2 runs (7 to 8 atoms): 1,318 to 2,311 s each on 8 vCPUs (AMD EPYC).", "ωB97X-D3(BJ) relaxations and vibrations, and single points in four functionals, in PySCF, 2 runs (2 to 3 atoms): 11 to 18 s each on 4 vCPUs (AMD EPYC).", "search for a reaction's path, with the learned potential OrbMol-v2, 2 runs (10 atoms): 248 to 449 s each on 16 vCPUs (AMD EPYC, Intel Xeon).", "ωB97X-D3(BJ) saddle search and vibrations, and single points in four functionals, in PySCF (10 atoms): 3,556 s on 16 vCPUs (Intel Xeon).", "ωB97X-D3(BJ) relaxation of a complex, its vibrations, and single points in four functionals, in PySCF (10 atoms): 1,178 s on 16 vCPUs (AMD EPYC).", "CCSD(T) in a triple-zeta basis, and MP2 in that and a quadruple-zeta one, in PySCF (10 atoms): 4,402 s on 32 vCPUs (AMD EPYC).", "CCSD(T) in a triple-zeta basis, and MP2 in that and a quadruple-zeta one, in PySCF, 2 runs (7 to 8 atoms): 2,576 to 3,614 s each on 16 vCPUs (AMD EPYC).", "CCSD(T) in a triple-zeta basis, and MP2 in that and a quadruple-zeta one, in PySCF, 2 runs (2 to 3 atoms): 5 s each on 4 vCPUs (AMD EPYC)."]}